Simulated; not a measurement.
{"formula": "Ba4CeIr3O12", "space_group": "C2/m", "property": "Bader charges", "method": {"name": "r²SCAN, with Bader's analysis of the density", "program": "our DFT code", "known_error": "In our tests on over 100 crystals, our DFT code's and VASP's mean charges of an element differed by 0.01 e in the median, and by about 0.3 e at most, in perchlorates, where our DFT code's match a calculation with all the electrons."}, "notes": ["Sites are numbered by element in the order of the structure's list, and are given only where an element's atoms differ by 0.05 e or more.", "A Bader charge is not an oxidation state: in a salt it's usually smaller, and in an alloy it also counts how the atoms share the space.", "Our own script averages the atoms' charges, and gives any maximum of the density on a bond between two like atoms of a non-metal or metalloid to those atoms.", "Electrons between the atoms, as in an electride, count as an atom's unless the density has a maximum there.", "The values leave out spin–orbit coupling.", "The remaining notes are on the crystal's structure and ground state.", "r²SCAN leaves the 4f electron of trivalent Ce at the Fermi level, which can make an insulator a metal. A partly filled 4f shell has several states in r²SCAN, and a calculation can end in one that is up to 0.1 eV per atom above the lowest.", "Without a U, r²SCAN can turn an insulating oxide or halide with moments into a metal.", "r²SCAN can give a metal moments that are too large, or that the real one lacks, and can choose the wrong order."], "caution": "The crystal's structure or ground state is in some doubt; see the notes after the results.", "structure": {"cell": {"a": 10.218, "b": 5.902, "c": 10.482, "beta": 110.51}, "sites": [["Ba", "4i", 0.1305, 0, 0.3926], ["Ba", "4i", 0.279, 0, 0.8493], ["Ce", "2a", 0, 0, 0], ["Ir", "2d", 0, 0.5, 0.5], ["Ir", "4i", 0.422, 0, 0.2447], ["O", "4i", 0.2279, 0, 0.1164], ["O", "4i", 0.378, 0, 0.6163], ["O", "8j", 0.0295, 0.262, 0.8624], ["O", "8j", 0.1199, 0.264, 0.6298]], "relaxed_in": "r²SCAN", "starting_structure": "a guess, made by putting other elements into another crystal's structure, and relaxing or resizing it with learned potentials"}, "values": {"mean_charges_e": {"Ba": 1.62, "Ce": 2.27, "Ir": 1.66, "O": -1.15}, "charges_of_unlike_sites_e": {"Ir1": 1.61, "Ir2": 1.69, "O1": -1.18, "O2": -1.11, "O3": -1.19, "O4": -1.11}, "mean_basin_volumes_Å3": {"Ba": 23.0, "Ce": 14.9, "Ir": 11.6, "O": 12.8}}, "ground_state": {"method": "r²SCAN", "program": "our DFT code", "energy_above_hull_meV_per_atom": 0, "magnetic_order": "ferromagnetic", "kind_of_order_is_decided_in_this_method": false}, "notes_on_the_results": {"notes": ["The remaining notes are on the crystal's structure and ground state.", "The magnetic order is undecided, since the lowest states are too close to rank with confidence.", "The ground state's Fermi level lies about 0.3 eV below a gap of about 0.5 eV, with 1 hole between them for every 20 atoms.", "Spin–orbit coupling takes the ground state's density of states at the Fermi level from 0.33 to 0.41 per eV per atom."]}, "run_times": {"this_property": ["Our DFT code, r²SCAN single point with Bader charges (20 atoms, 288 k-points, spin-polarised): 2.0 min on 16 vCPUs (Intel Xeon)."]}}